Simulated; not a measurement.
{"material": "P-3m1 Sc₂C(0001) on P6₃/mmc WSe₂(0001)", "family": "metals on semiconductors and insulators", "design": {"substrate": "WSe2", "film": "Sc2C", "fit": 1}, "method": "One abrupt interface between two stoichiometric slabs in vacuum, at 0 K, with the film strained to the substrate. Indices are on the axes of each space group's standard setting. Each crystal was relaxed beforehand in r²SCAN+rVV10 in VASP. The learned potential PET-MAD ranked its faces and endings, and with D3 chose the arrangement, and but for magnetic metals and some other magnets set the film's thinning and inner displacements and each slab's far face, which DFT holds as they are. r²SCAN+rVV10 in our DFT code (PAW, 480 eV, dipole correction) relaxed up to 6 Å on each side of the interface, and the same atoms of each slab alone, for up to three pairs of endings. The values are those of the pair with the highest work of separation less the cost of its two cuts, which is the potential's less what the bare slabs gain in DFT. Band edges are those of the unstrained bulk crystals in HSE06, plus any spin–orbit shift from r²SCAN in VASP, lined up by the atoms' potentials in each slab's middle, and followed to the interface along any field there.", "check_against_measurements": {"summary": "The barriers were compared with published measurements on 249 pairs, whatever face was measured and with a pair's two barriers related by its measured gap, and were 0.45 eV off for electrons and 0.53 for holes (root mean square), with the largest misses on wide gaps. Their differences between two substrates under one metal beat predicting none, though for electrons only narrowly without the gaps of over 5 eV, but those between two metals on one substrate didn't: they were 0.44 eV off against 0.38, though 70% of those measured at 0.2 eV or more had the right sign. The works were compared with those of 62 pairs, mostly from liquid drops on ceramics or glass and then raised by 28% (the median by which the solid metals' calculated surface energies exceed their liquids' measured surface tensions), and were 0.76 J/m² too high on average, most of all on nitrides, SiC and diamond, and their differences were worse than predicting none (1.04 against 0.54 J/m²). The dipole is unchecked. Where two metals' barriers were calculated to differ by 0.65 eV or more, the measured difference was typically a third of that, so a ranking of metals is the calculation's, and may not hold in real contacts. The 25 electron barriers that were calculated at 0.6 eV or less, with 1.5 eV or more for holes, were 0.5 eV too low on average. About a fifth of the library was added after this comparison: most of its magnets, ordered alloys and semimetals, every crystal of over 24 atoms, and those with Pr, Nd or a noble gas. Eleven electron barriers with those metals, seven of them Cr's, were then 0.77 eV off, or 0.43 without Cr on BN, which was 2.2 eV too low. Three more were stopped unfinished.", "properties": {"electron barrier": {"bar": "missed, with an error in a change of substrate of 0.63 eV, against a bar of 0.40 and 1.31 for predicting no change", "least_change_taken_as_resolved": "0.65 eV"}, "hole barrier": {"bar": "missed, with an error in a change of substrate of 0.80 eV, against a bar of 0.40 and 1.71 for predicting no change", "least_change_taken_as_resolved": "0.8 eV"}}, "failed": {"a barrier's change between two metals on one substrate": "an error of 0.44 eV, against a bar of 0.40 and 0.38 for predicting no change", "work of separation": "an error in a change of 1.04 J/m², against a bar of 0.45 and 0.54 for predicting no change"}}, "known_limit": "Against measurements of liquid metals on crystals with a gap, this method's works of separation did worse than predicting no change. They are those of ideal, clean faces, and can be many times the measured ones, above all on diamond, SiC and nitrides.", "warnings": ["Nothing tests how far the two crystals would react in time, or whether this interface could be grown. Other faces, endings or oxygen contents can give very different values."], "caution": "Some of these results are doubtful; see the notes after them.", "substrate": {"formula": "WSe2", "space_group": "P6_3/mmc", "lattice_lengths_A": [3.299, 3.299, 13.083], "face": "(0001)", "cells_in_the_ending": 1, "outer_planes_before_relaxing": "Se, W at 1.7 Å", "on_the_relaxed_bare_face": "each element's outermost atom lies at a depth of 0.0 Å for Se and 1.7 Å for W", "hse06_gap_eV": 1.42, "r2scan_rvv10_gap_without_spin_orbit_coupling_eV": 1.12, "spin_orbit_coupling_included": true, "bare_ionisation_energy_eV": 5.12, "bare_electron_affinity_eV": 3.7}, "film": {"formula": "Sc2C", "space_group": "P-3m1", "lattice_lengths_A": [3.322, 3.322, 5.645], "face": "(0001)", "cells_in_the_ending": 1, "outer_planes_before_relaxing": "Sc, C at 1.2 Å, Sc at 2.5 Å", "on_the_relaxed_bare_face": "each element's outermost atom lies at a depth of 0.0 Å for Sc and 1.1 Å for C", "note": "The lattice lengths are the unstrained crystal's, and the bare levels the strained film's.", "bare_work_function_eV": 4.27}, "fit": "1 cell of Sc₂C(0001) on 1 of WSe₂(0001), with [1-210] along [11-20], in 9.4 Å² and 21 atoms; the film is strained by −0.7% and −0.7% in the plane and +0.4% along its normal", "values": {"electron_barrier_eV": 0.48, "hole_barrier_eV": 0.94, "work_of_separation_J_per_m2": 1.87, "shortest_distance_across_A": 2.83, "interface_dipole_eV": 0.09}, "standard_errors": {}, "definitions": {"electron_barrier_eV": "The substrate's conduction edge less the Fermi level.", "hole_barrier_eV": "The Fermi level less the substrate's valence edge.", "work_of_separation_J_per_m2": "The energy to part the interface into two relaxed slabs, with the film still strained.", "shortest_distance_across_A": "The shortest distance between an atom of the substrate and one of the film.", "interface_dipole_eV": "How far joining raises the film's levels against the substrate's, from where a common vacuum level puts them."}, "search": ["the learned potential PET-MAD, with D3's dispersion, relaxed 32 placings, and has a work of separation of 2.52 J/m² for this one", "WSe₂ ends, before relaxing and in one cell of its face, in Se, W at 1.7 Å", "Sc₂C ends, before relaxing and in one cell of its face, in Sc, C at 1.2 Å, Sc at 2.5 Å"], "other_endings": [], "bonding": "shortest distance across 2.83 Å (Sc–Se, the film's atom first); contacts within 1.17 times their covalent radii and 0.7 Å of both atoms' shortest: Sc–Se 31.8 per nm² at 2.83–2.84 Å", "structure": {"cell_A": [[3.299, 0.0, 0.0], [-1.65, 2.857, 0.0], [0.0, 0.0, 51.84]], "symbols": "Se W Se Se W Se Se W Se Se W Se Sc C Sc Sc C Sc Sc C Sc", "substrate_atoms": 12, "positions_from_the_learned_potential_A": [[1.66, 0.95, 6.62], [0.0, 1.9, 8.29], [1.65, 0.95, 9.95], [-0.0, 1.9, 13.26], [1.65, 0.95, 14.93], [-0.0, 1.9, 16.59], [1.65, 0.95, 19.8], [-0.0, 1.9, 21.47], [1.65, 0.95, 23.14], [0.05, 1.93, 26.42], [1.7, 0.98, 28.08], [0.05, 1.93, 29.79], [1.71, 0.99, 45.22], [0.06, 1.94, 44.05], [0.06, 0.04, 42.77], [1.69, 0.98, 39.75], [0.04, 1.93, 38.51], [0.04, 0.03, 37.27], [0.05, 1.94, 34.28], [0.05, 0.03, 33.05], [1.7, 0.98, 31.86]], "relaxed_positions_A": [[1.66, 0.95, 6.62], [0.0, 1.9, 8.29], [1.65, 0.95, 9.95], [0.0, 1.9, 13.26], [1.65, 0.95, 14.93], [0.0, 1.9, 16.59], [1.65, 0.95, 19.8], [0.0, 1.9, 21.47], [1.65, 0.95, 23.14], [0.03, 1.93, 26.37], [1.68, 0.97, 28.03], [0.04, 1.92, 29.78], [1.71, 0.98, 45.28], [0.06, 1.94, 44.11], [0.06, 0.03, 42.84], [1.69, 0.98, 39.82], [0.04, 1.93, 38.58], [0.04, 0.02, 37.34], [0.04, 1.93, 34.32], [0.04, 0.02, 33.07], [1.69, 0.97, 31.88]], "largest_force_eV_per_A": 0.02}, "notes_on_the_results": {"warnings": ["The joined cell has rearranged, moving an atom of Sc in Sc₂C by 1.9 Å, and another search could end elsewhere.", "Alone, the slab of Sc₂C has rearranged, moving an atom of Sc by 1.9 Å, much as in the joined cell. Its bare levels are that slab's, and the work is measured against it."]}, "run_times": ["structure search with the learned potential PET-MAD and D3 (21 atoms): 99 s on 16 vCPUs (AMD EPYC).", "r²SCAN+rVV10 potentials and edges of a bulk crystal in our DFT code (6 atoms): 6 s on 16 vCPUs (AMD EPYC).", "HSE06 band edges of a bulk crystal in our DFT code (6 atoms): 15 s on 16 vCPUs (AMD EPYC).", "r²SCAN+rVV10 relaxation of a slab in our DFT code, 2 runs (12 to 21 atoms): 19 to 123 s each on 16 vCPUs (AMD EPYC, Intel Xeon).", "r²SCAN+rVV10 single point of a slab in our DFT code, 2 runs (12 to 21 atoms): 24 to 150 s each on 16 vCPUs (Intel Xeon).", "r²SCAN+rVV10 relaxation of a slab in our DFT code (9 atoms): 29 s on 16 vCPUs (AMD EPYC).", "r²SCAN+rVV10 single point of a slab in our DFT code (9 atoms): 36 s on 16 vCPUs (Intel Xeon)."]}